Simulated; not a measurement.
{"formula": "Ca10(AsO4)6Se", "space_group": "P-3", "property": "band gap", "method": {"name": "HSE06, without phonons or spin–orbit coupling, but for the values that name the coupling", "program": "dft", "known_error": "In our tests on crystals other than halides to which it gave 4 to 6 eV, HSE06 missed 14 measured band gaps by 0.4 eV on average, nearly always too narrow, and 28 edges of absorption by as much, either way."}, "values": {"band_gap_eV": 4.19, "gap_type": "indirect, but nearly direct", "valence_top_at": "A", "conduction_bottom_at": "Γ", "least_direct_gap_eV": 4.22, "least_direct_gap_at": "Γ", "band_gap_with_spin_orbit_eV": 4.1}, "structure": {"cell": {"a": 9.757, "c": 6.983}, "sites": [["Ca", "2d", "1/3", "2/3", 0.0012], ["Ca", "2d", "1/3", "2/3", 0.4845], ["Ca", "6g", 0.019, 0.2628, 0.2588], ["As", "6g", 0.025, 0.3995, 0.7513], ["O", "6g", 0.0712, 0.2932, 0.5997], ["O", "6g", 0.1005, 0.402, 0.9683], ["O", "6g", 0.1158, 0.5932, 0.6871], ["O", "6g", 0.1742, 0.688, 0.252], ["Se", "1a", 0, 0, 0]], "relaxed_in": "r²SCAN", "starting_structure": "a guess, made by putting other elements into another crystal's structure, and relaxing or resizing it with learned potentials"}, "ground_state": {"method": "r²SCAN", "program": "dft", "energy_above_hull_meV_per_atom": 0, "band_gap_eV": 3.43, "magnetic_order": "none"}, "notes_on_the_results": {"notes": ["The gap with spin–orbit coupling is HSE06's, less the 0.09 eV that the coupling takes from the gap in r²SCAN on this structure."]}, "run_times": {"this_property": ["HSE06 single point with band energies (41 atoms, 9 k-points, bands at 3 k-points): 36 s on 16 vCPUs (AMD EPYC).", "r²SCAN+SOC single point with band energies (41 atoms, 24 k-points, with a search for the band edges over many further k-points): 47 s on 16 vCPUs (AMD EPYC).", "Together these used 22 vCPU-minutes.", "Of these, the runs added for a study of the band edges with spin–orbit coupling (methods run: r²SCAN+SOC) used 13 vCPU-minutes.", "A calculation may also rest on runs that weren't added for it."]}}